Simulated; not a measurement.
{"material": "Fd-3m Ge(100) on Fm-3m SnF₃(100)", "family": "junctions of semiconductors and insulators", "design": {"substrate": "SnF3", "film": "Ge", "fit": 1}, "method": "One abrupt interface between two stoichiometric slabs in vacuum, at 0 K, with the film strained to the substrate. Indices are on the axes of each space group's standard setting. Each crystal was relaxed beforehand in r²SCAN+rVV10 in VASP. The learned potential PET-MAD ranked its faces and endings, and with D3 chose the arrangement, and but for magnetic metals and some other magnets set the film's thinning and inner displacements and each slab's far face, which DFT holds as they are. r²SCAN+rVV10 in our DFT code (PAW, 480 eV, dipole correction) relaxed up to 6 Å on each side of the interface, and the same atoms of each slab alone, for up to three pairs of endings. The values are those of the pair with the highest work of separation less the cost of its two cuts, which is the potential's less what the bare slabs gain in DFT. Band edges are those of the unstrained bulk crystals in HSE06, plus any spin–orbit shift from r²SCAN in VASP, lined up by the atoms' potentials in each slab's middle, and followed to the interface along any field there.", "check_against_measurements": {"summary": "The valence offsets were compared with published measurements on 103 pairs, whatever face was measured, and the conduction offsets on 40, many of them derived from measured gaps. They were 0.91 and 0.93 eV off (root mean square). Half of the valence offsets were within 0.38 eV, but 19 missed by over 1 eV, and the worst by 3.9 eV. Sorted afterwards, those with a face that is said to be made neutral by a partly filled plane, or with a warning of a field, did no better than predicting no change, and those with a gap of over 6 eV were about 1.2 eV off. The work and the dipole are unchecked. About a fifth of the library was added after this comparison: most of its magnets, ordered alloys and semimetals, every crystal of over 24 atoms, and those with Pr, Nd or a noble gas.", "properties": {"valence offset": {"bar": "missed, with a mean error in a change of 0.92 eV, against a bar of 0.35 and 1.76 for predicting no change", "least_change_taken_as_resolved": "0.95 eV"}, "conduction offset": {"bar": "missed, with a mean error in a change of 0.70 eV, against a bar of 0.35 and 1.42 for predicting no change", "least_change_taken_as_resolved": "0.95 eV"}}}, "known_limit": "Our DFT code often warns that a k-mesh, which is shifted off Γ, lacks the crystal's symmetry. For 107 bulk crystals with that warning, the HSE06 gaps were within 0.1 eV of VASP's. Its effect on the slabs is untested.", "warnings": ["Nothing tests how far the two crystals would react in time, or whether this interface could be grown. Other faces, endings or oxygen contents can give very different values."], "caution": "Some of these results are doubtful; see the notes after them.", "substrate": {"formula": "SnF3", "space_group": "Fm-3m", "lattice_lengths_A": [8.683, 8.683, 8.683], "face": "(100)", "cells_in_the_ending": 1, "outer_planes_before_relaxing": "F, Sn₂F₄ at 2.0 Å", "on_the_relaxed_bare_face": "each element's outermost atom lies at a depth of 0.0 Å for F and 1.7 Å for Sn", "hse06_gap_eV": 3.97, "r2scan_rvv10_gap_without_spin_orbit_coupling_eV": 3.2, "spin_orbit_coupling_included": true, "bare_ionisation_energy_eV": 8.02, "bare_electron_affinity_eV": 4.04}, "film": {"formula": "Ge", "space_group": "Fd-3m", "lattice_lengths_A": [5.658, 5.658, 5.658], "face": "(100)", "cells_in_the_ending": 1, "outer_planes_before_relaxing": "Ge, Ge at 1.4 Å, Ge at 2.8 Å", "note": "The lattice lengths are the unstrained crystal's, and the bare levels the strained film's.", "hse06_gap_eV": 0.67, "r2scan_rvv10_gap_without_spin_orbit_coupling_eV": 0.44, "spin_orbit_coupling_included": true, "bare_ionisation_energy_eV": 4.47, "bare_electron_affinity_eV": 3.8}, "fit": "5 cells of Ge(100) on 2 of SnF₃(100), with [031] along [001], in 75.4 Å² and 170 atoms; the film is strained by −2.9% and −2.9% in the plane and +2.8% along its normal", "values": {"valence_offset_eV": 3.03, "conduction_offset_eV": -0.27, "work_of_separation_J_per_m2": 0.49, "shortest_distance_across_A": 1.98, "interface_dipole_eV": -0.52, "alignment": "straddling (type I), with the lower conduction edge in Ge and the higher valence edge in Ge"}, "standard_errors": {}, "definitions": {"valence_offset_eV": "The film's valence edge less the substrate's.", "conduction_offset_eV": "The film's conduction edge less the substrate's.", "work_of_separation_J_per_m2": "The energy to part the interface into two relaxed slabs, with the film still strained.", "shortest_distance_across_A": "The shortest distance between an atom of the substrate and one of the film.", "interface_dipole_eV": "How far joining raises the film's levels against the substrate's, from where a common vacuum level puts them."}, "search": ["the learned potential PET-MAD, with D3's dispersion, relaxed 32 placings, and has a work of separation of 0.50 J/m² for this one", "SnF₃ ends, before relaxing and in one cell of its face, in F, Sn₂F₄ at 2.0 Å", "Ge ends, before relaxing and in one cell of its face, in Ge, Ge at 1.4 Å, Ge at 2.8 Å", "the far face of Ge, away from the interface, is capped with hydrogen, which the count of atoms includes"], "other_endings": [], "bonding": "shortest distance across 1.98 Å (Ge–F, the film's atom first); contacts within 1.17 times their covalent radii and 0.7 Å of both atoms' shortest: Ge–F 1.3 per nm² at 1.98 Å", "structure": {"cell_A": [[6.14, 6.14, 0.0], [-6.14, 6.14, 0.0], [0.0, 0.0, 57.6]], "symbols": "F Sn Sn F F F F F F Sn Sn F F F F F F Sn Sn F F F F F F Sn Sn F F F F F F Sn Sn F F F F F F Sn Sn F F F F F F Sn Sn F F F F F F Sn Sn F F F F F F Sn Sn F F F F F F Sn Sn F F F F F Ge Ge Ge Ge Ge Ge Ge Ge Ge Ge Ge Ge Ge Ge Ge Ge H H Ge Ge Ge Ge Ge Ge Ge Ge Ge Ge Ge Ge Ge Ge Ge Ge H H Ge Ge Ge Ge Ge Ge Ge Ge Ge Ge Ge Ge Ge Ge Ge Ge H H Ge Ge Ge Ge Ge Ge Ge Ge Ge Ge Ge Ge Ge Ge Ge Ge H H Ge Ge Ge Ge Ge Ge Ge Ge Ge Ge Ge Ge Ge Ge Ge Ge H H", "substrate_atoms": 80, "positions_from_the_learned_potential_A": [[-0.05, 6.34, 6.61], [-0.01, 11.93, 8.44], [-3.06, 8.77, 8.29], [-1.42, 7.16, 8.94], [1.42, 4.4, 8.23], [-1.43, 10.53, 8.26], [-4.74, 7.17, 8.9], [0.01, 5.29, 10.36], [-3.07, 9.19, 10.43], [3.07, 3.07, 12.46], [-0.0, 6.14, 12.46], [1.67, 4.47, 12.46], [-1.67, 7.81, 12.46], [-4.47, 7.81, 12.46], [4.47, 4.47, 12.46], [3.07, 3.07, 14.45], [-0.0, 6.14, 14.82], [0.0, 0.0, 16.8], [3.07, 3.07, 16.8], [-1.4, 7.54, 16.8], [1.4, 4.74, 16.8], [4.74, 4.74, 16.8], [-4.74, 7.54, 16.8], [0.0, 0.0, 18.79], [3.07, 3.07, 19.16], [3.07, 3.07, 21.15], [0.0, 0.0, 21.15], [1.67, 4.47, 21.15], [-1.67, 7.81, 21.15], [1.67, 1.67, 21.15], [4.47, 4.47, 21.15], [3.04, 3.06, 23.13], [-5.43, 5.97, 23.49], [6.05, 6.11, 25.27], [-2.66, 9.05, 25.48], [-0.49, 7.75, 24.79], [1.91, 4.72, 25.67], [4.64, 4.81, 24.73], [1.16, 1.38, 25.78], [4.99, 6.21, 27.03], [-0.05, 0.2, 6.61], [-0.01, 5.79, 8.44], [3.08, 8.77, 8.29], [4.72, 7.16, 8.94], [1.42, 10.54, 8.23], [-1.43, 4.39, 8.26], [1.4, 7.17, 8.9], [0.01, 11.43, 10.36], [3.07, 9.19, 10.43], [3.07, 9.21, 12.46], [6.14, 6.14, 12.46], [-4.47, 4.47, 12.46], [4.47, 7.81, 12.46], [1.67, 7.81, 12.46], [-1.67, 4.47, 12.46], [3.07, 9.21, 14.45], [6.14, 6.14, 14.82], [0.0, 6.14, 16.8], [3.07, 9.21, 16.8], [4.74, 7.54, 16.8], [1.4, 10.88, 16.8], [-1.4, 4.74, 16.8], [1.4, 7.54, 16.8], [0.0, 6.14, 18.79], [3.07, 9.21, 19.16], [-3.07, 3.07, 21.15], [0.0, 6.14, 21.15], [-4.47, 4.47, 21.15], [-1.67, 1.67, 21.15], [1.67, 7.81, 21.15], [-1.67, 4.47, 21.15], [-3.04, 3.1, 23.17], [1.35, 6.13, 23.26], [0.75, 6.25, 25.1], [-2.49, 3.17, 25.38], [-1.3, 1.48, 24.64], [1.01, 10.79, 26.0], [-0.73, 4.96, 24.85], [2.24, 7.52, 25.54], [0.3, 6.5, 27.05], [4.91, 6.9, 50.02], [3.06, 7.49, 48.6], [2.45, 5.65, 47.16], [4.29, 5.04, 45.7], [4.9, 6.88, 44.25], [-5.54, 6.27, 42.8], [-0.01, 10.56, 41.34], [4.28, 5.04, 39.89], [4.9, 6.88, 38.44], [3.06, 7.49, 36.98], [2.44, 5.65, 35.53], [4.28, 5.04, 34.08], [4.84, 6.9, 32.61], [3.05, 7.51, 31.06], [2.57, 5.57, 29.62], [4.25, 4.59, 28.07], [4.55, 5.8, 50.99], [-0.86, 1.9, 50.95], [-3.68, 5.67, 50.02], [-5.53, 6.26, 48.6], [-0.01, 10.56, 47.16], [1.83, 9.95, 45.7], [-3.7, 5.65, 44.25], [-1.86, 5.04, 42.8], [-2.47, 3.2, 41.34], [1.83, 9.95, 39.89], [-3.7, 5.65, 38.44], [-5.54, 6.27, 36.98], [-0.01, 10.56, 35.53], [1.83, 9.95, 34.08], [-3.79, 5.68, 32.65], [-5.62, 6.36, 31.14], [-0.02, 10.62, 29.67], [-3.95, 4.71, 28.62], [-4.05, 4.57, 50.99], [-3.31, 6.81, 50.95], [-2.45, 9.35, 50.02], [1.83, 3.81, 48.6], [1.22, 1.97, 47.16], [-3.08, 7.49, 45.7], [-2.47, 9.34, 44.25], [-0.63, 8.72, 42.8], [-1.24, 6.88, 41.34], [-3.08, 7.49, 39.89], [-2.47, 9.34, 38.44], [1.83, 3.81, 36.98], [1.21, 1.97, 35.53], [-3.08, 7.49, 34.08], [-2.4, 9.32, 32.61], [1.92, 3.76, 31.15], [1.22, 1.99, 29.59], [-3.16, 7.07, 28.14], [-2.82, 8.25, 50.99], [4.05, 4.35, 50.95], [1.23, 8.13, 50.02], [-0.62, 8.72, 48.6], [-1.24, 6.88, 47.16], [0.6, 6.26, 45.7], [1.21, 8.11, 44.25], [3.06, 7.49, 42.8], [2.44, 5.65, 41.34], [0.6, 6.27, 39.89], [1.21, 8.11, 38.44], [-0.63, 8.72, 36.98], [-1.24, 6.88, 35.53], [0.6, 6.27, 34.08], [1.25, 8.1, 32.59], [-0.56, 8.72, 31.11], [-1.37, 6.82, 29.82], [0.3, 5.43, 28.71], [0.86, 7.02, 50.99], [1.6, 9.26, 50.95], [0.0, 4.44, 50.02], [-1.85, 5.04, 48.6], [-2.46, 3.19, 47.16], [-0.62, 2.58, 45.7], [-0.01, 4.42, 44.25], [1.83, 3.81, 42.8], [1.21, 1.97, 41.34], [-0.63, 2.58, 39.89], [-0.01, 4.42, 38.44], [-1.86, 5.04, 36.98], [-2.47, 3.2, 35.53], [-0.63, 2.58, 34.08], [0.06, 4.4, 32.64], [-1.88, 5.02, 31.34], [-2.31, 3.26, 29.7], [-0.45, 3.1, 28.06], [-0.36, 3.34, 50.99], [0.37, 5.58, 50.95]], "relaxed_positions_A": [[-0.05, 6.34, 6.61], [-0.01, 11.93, 8.44], [-3.06, 8.77, 8.29], [-1.42, 7.16, 8.94], [1.42, 4.4, 8.23], [-1.43, 10.53, 8.26], [-4.74, 7.17, 8.9], [0.01, 5.29, 10.36], [-3.07, 9.19, 10.43], [3.07, 3.07, 12.46], [0.0, 6.14, 12.46], [1.67, 4.47, 12.46], [-1.67, 7.81, 12.46], [-4.47, 7.81, 12.46], [4.47, 4.47, 12.46], [3.07, 3.07, 14.45], [0.0, 6.14, 14.82], [0.0, 0.0, 16.8], [3.07, 3.07, 16.8], [-1.4, 7.54, 16.8], [1.4, 4.74, 16.8], [4.74, 4.74, 16.8], [-4.74, 7.54, 16.8], [0.0, 0.0, 18.79], [3.07, 3.07, 19.16], [3.07, 3.07, 21.15], [0.0, 0.0, 21.15], [1.67, 4.47, 21.15], [-1.67, 7.81, 21.15], [1.67, 1.67, 21.15], [4.47, 4.47, 21.15], [3.03, 3.05, 23.11], [-5.48, 5.97, 23.46], [6.02, 6.11, 25.26], [-2.67, 9.07, 25.51], [-0.5, 7.73, 24.71], [1.89, 4.72, 25.62], [4.67, 4.77, 24.69], [1.09, 1.4, 25.73], [4.92, 6.2, 26.97], [-0.05, 0.2, 6.61], [-0.01, 5.79, 8.44], [3.08, 8.77, 8.29], [4.72, 7.16, 8.94], [1.42, 10.54, 8.23], [-1.43, 4.39, 8.26], [1.4, 7.17, 8.9], [0.01, 11.43, 10.36], [3.07, 9.19, 10.43], [3.07, 9.21, 12.46], [6.14, 6.14, 12.46], [-4.47, 4.47, 12.46], [4.47, 7.81, 12.46], [1.67, 7.81, 12.46], [-1.67, 4.47, 12.46], [3.07, 9.21, 14.45], [6.14, 6.14, 14.82], [0.0, 6.14, 16.8], [3.07, 9.21, 16.8], [4.74, 7.54, 16.8], [1.4, 10.88, 16.8], [-1.4, 4.74, 16.8], [1.4, 7.54, 16.8], [0.0, 6.14, 18.79], [3.07, 9.21, 19.16], [-3.07, 3.07, 21.15], [0.0, 6.14, 21.15], [-4.47, 4.47, 21.15], [-1.67, 1.67, 21.15], [1.67, 7.81, 21.15], [-1.67, 4.47, 21.15], [-3.0, 3.12, 23.15], [1.3, 6.13, 23.21], [0.74, 6.25, 25.06], [-2.39, 3.16, 25.41], [-1.32, 1.47, 24.58], [0.98, 10.85, 26.07], [-0.71, 4.93, 24.77], [2.24, 7.51, 25.49], [0.22, 6.49, 26.97], [4.85, 6.88, 49.86], [3.0, 7.47, 48.44], [2.39, 5.63, 47.0], [4.23, 5.02, 45.55], [4.84, 6.86, 44.09], [-5.6, 6.25, 42.64], [-0.07, 10.54, 41.19], [4.23, 5.02, 39.73], [4.84, 6.86, 38.28], [3.0, 7.47, 36.83], [2.38, 5.63, 35.37], [4.23, 5.02, 33.92], [4.77, 6.89, 32.48], [2.99, 7.5, 30.91], [2.5, 5.56, 29.5], [4.18, 4.53, 27.99], [4.49, 5.78, 50.83], [-0.92, 1.88, 50.79], [-3.74, 5.65, 49.86], [-5.59, 6.24, 48.44], [-0.07, 10.54, 47.0], [1.77, 9.93, 45.55], [-3.76, 5.63, 44.09], [-1.91, 5.02, 42.64], [-2.53, 3.18, 41.19], [1.77, 9.93, 39.73], [-3.76, 5.63, 38.28], [-5.6, 6.25, 36.83], [-0.07, 10.54, 35.37], [1.77, 9.93, 33.92], [-3.86, 5.66, 32.49], [-5.69, 6.36, 31.02], [-0.07, 10.61, 29.56], [-4.01, 4.77, 28.55], [-4.11, 4.55, 50.83], [-3.37, 6.79, 50.79], [-2.51, 9.33, 49.86], [1.78, 3.79, 48.44], [1.16, 1.95, 47.0], [-3.14, 7.47, 45.55], [-2.53, 9.32, 44.09], [-0.69, 8.7, 42.64], [-1.3, 6.86, 41.19], [-3.14, 7.47, 39.73], [-2.53, 9.32, 38.28], [1.77, 3.79, 36.83], [1.16, 1.95, 35.37], [-3.14, 7.47, 33.92], [-2.46, 9.3, 32.47], [1.86, 3.73, 31.01], [1.17, 1.97, 29.46], [-3.19, 7.11, 28.02], [-2.88, 8.23, 50.83], [3.99, 4.33, 50.79], [1.17, 8.11, 49.86], [-0.68, 8.7, 48.44], [-1.3, 6.86, 47.0], [0.55, 6.24, 45.55], [1.16, 8.09, 44.09], [3.0, 7.47, 42.64], [2.38, 5.63, 41.19], [0.54, 6.25, 39.73], [1.16, 8.09, 38.28], [-0.69, 8.7, 36.83], [-1.3, 6.86, 35.37], [0.54, 6.25, 33.92], [1.19, 8.08, 32.45], [-0.62, 8.71, 30.99], [-1.42, 6.82, 29.71], [0.23, 5.41, 28.63], [0.8, 7.0, 50.83], [1.54, 9.24, 50.79], [-0.06, 4.42, 49.86], [-1.91, 5.02, 48.44], [-2.52, 3.17, 47.0], [-0.68, 2.56, 45.55], [-0.07, 4.4, 44.09], [1.77, 3.79, 42.64], [1.16, 1.95, 41.19], [-0.69, 2.56, 39.73], [-0.07, 4.4, 38.28], [-1.91, 5.02, 36.83], [-2.53, 3.18, 35.37], [-0.69, 2.56, 33.92], [-0.01, 4.37, 32.48], [-1.96, 5.01, 31.19], [-2.37, 3.23, 29.53], [-0.49, 3.08, 27.94], [-0.42, 3.32, 50.83], [0.31, 5.56, 50.79]], "largest_force_eV_per_A": 0.054}, "notes_on_the_results": {"warnings": ["Alone, the slab of Ge has states deep in its gap, as a face that isn't fully reconstructed does. Its bare levels, the dipole and the work may therefore be far from a real surface's, and so may the line-up where the crystals hardly bond.", "The joined cell has rearranged, moving an atom of F in SnF₃ by 1.3 Å, and another search could end elsewhere.", "Alone, the slab of SnF₃ has rearranged, moving an atom of F by 1.9 Å. Its bare levels are that slab's, and the work is measured against it.", "Alone, the slab of Ge has rearranged, moving an atom of Ge by 1.2 Å, much as in the joined cell. Its bare levels are that slab's, and the work is measured against it."]}, "run_times": ["structure search with the learned potential PET-MAD and D3 (170 atoms): 623 s on 16 vCPUs (AMD EPYC).", "r²SCAN+rVV10 potentials and edges of a bulk crystal in our DFT code, 2 runs (2 to 8 atoms): 3 to 5 s each on 16 vCPUs (AMD EPYC).", "HSE06 band edges of a bulk crystal in our DFT code, 2 runs (2 to 8 atoms): 4 to 7 s each on 16 vCPUs (AMD EPYC).", "r²SCAN+rVV10 relaxation of a slab in our DFT code, 3 runs (80 to 170 atoms): 82 to 828 s each on 16 vCPUs (Intel Xeon).", "r²SCAN+rVV10 single point of a slab in our DFT code (170 atoms): 209 s on 60 vCPUs (AMD EPYC).", "r²SCAN+rVV10 single point of a slab in our DFT code, 2 runs (80 to 90 atoms): 146 to 229 s each on 16 vCPUs (AMD EPYC)."]}